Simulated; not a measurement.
{"material": "F-43m InAs(110) on Fm-3m K₂Se(110)", "family": "junctions of semiconductors and insulators", "design": {"substrate": "K2Se", "film": "InAs", "fit": 1}, "method": "One abrupt interface between two stoichiometric slabs in vacuum, at 0 K, with the film strained to the substrate. Indices are on the axes of each space group's standard setting. Each crystal was relaxed beforehand in r²SCAN+rVV10 in VASP. The learned potential PET-MAD ranked its faces and endings, and with D3 chose the arrangement, and but for magnetic metals and some other magnets set the film's thinning and inner displacements and each slab's far face, which DFT holds as they are. r²SCAN+rVV10 in our DFT code (PAW, 480 eV, dipole correction) relaxed up to 6 Å on each side of the interface, and the same atoms of each slab alone, for up to three pairs of endings. The values are those of the pair with the highest work of separation less the cost of its two cuts, which is the potential's less what the bare slabs gain in DFT. Band edges are those of the unstrained bulk crystals in HSE06, plus any spin–orbit shift from r²SCAN in VASP, lined up by the atoms' potentials in each slab's middle, and followed to the interface along any field there.", "check_against_measurements": {"summary": "The valence offsets were compared with published measurements on 103 pairs, whatever face was measured, and the conduction offsets on 40, many of them derived from measured gaps. They were 0.91 and 0.93 eV off (root mean square). Half of the valence offsets were within 0.38 eV, but 19 missed by over 1 eV, and the worst by 3.9 eV. Sorted afterwards, those with a face that is said to be made neutral by a partly filled plane, or with a warning of a field, did no better than predicting no change, and those with a gap of over 6 eV were about 1.2 eV off. The work and the dipole are unchecked. About a fifth of the library was added after this comparison: most of its magnets, ordered alloys and semimetals, every crystal of over 24 atoms, and those with Pr, Nd or a noble gas.", "properties": {"valence offset": {"bar": "missed, with a mean error in a change of 0.92 eV, against a bar of 0.35 and 1.76 for predicting no change", "least_change_taken_as_resolved": "0.95 eV"}, "conduction offset": {"bar": "missed, with a mean error in a change of 0.70 eV, against a bar of 0.35 and 1.42 for predicting no change", "least_change_taken_as_resolved": "0.95 eV"}}}, "known_limit": "Our DFT code often warns that a k-mesh, which is shifted off Γ, lacks the crystal's symmetry. For 107 bulk crystals with that warning, the HSE06 gaps were within 0.1 eV of VASP's. Its effect on the slabs is untested.", "warnings": ["Nothing tests how far the two crystals would react in time, or whether this interface could be grown. Other faces, endings or oxygen contents can give very different values."], "caution": "Some of these results are doubtful; see the notes after them.", "substrate": {"formula": "K2Se", "space_group": "Fm-3m", "lattice_lengths_A": [7.636, 7.636, 7.636], "face": "(110)", "cells_in_the_ending": 1, "outer_planes_before_relaxing": "K₂Se, K₂Se at 2.7 Å", "on_the_relaxed_bare_face": "each element's outermost atom lies at a depth of 0.0 Å for K and 0.1 Å for Se", "hse06_gap_eV": 2.96, "r2scan_rvv10_gap_without_spin_orbit_coupling_eV": 2.48, "spin_orbit_coupling_included": true, "bare_ionisation_energy_eV": 4.56, "bare_electron_affinity_eV": 1.6}, "film": {"formula": "InAs", "space_group": "F-43m", "lattice_lengths_A": [6.088, 6.088, 6.088], "face": "(110)", "cells_in_the_ending": 1, "outer_planes_before_relaxing": "InAs, InAs at 2.2 Å", "on_the_relaxed_bare_face": "each element's outermost atom lies at a depth of 0.0 Å for As and 0.7 Å for In", "note": "The lattice lengths are the unstrained crystal's, and the bare levels the strained film's.", "hse06_gap_eV": 0.29, "r2scan_rvv10_gap_without_spin_orbit_coupling_eV": 0.12, "spin_orbit_coupling_included": true, "bare_ionisation_energy_eV": 5.18, "bare_electron_affinity_eV": 4.89}, "fit": "3 cells of InAs(110) on 2 of K₂Se(110), with [1-1-2] along [001], in 82.5 Å² and 108 atoms; the film is strained by +2.4% and +2.4% in the plane and −1.6% along its normal", "values": {"valence_offset_eV": 1.33, "conduction_offset_eV": -1.34, "work_of_separation_J_per_m2": 0.56, "shortest_distance_across_A": 2.68, "interface_dipole_eV": 1.95, "alignment": "straddling (type I), with the lower conduction edge in InAs and the higher valence edge in InAs"}, "standard_errors": {}, "definitions": {"valence_offset_eV": "The film's valence edge less the substrate's.", "conduction_offset_eV": "The film's conduction edge less the substrate's.", "work_of_separation_J_per_m2": "The energy to part the interface into two relaxed slabs, with the film still strained.", "shortest_distance_across_A": "The shortest distance between an atom of the substrate and one of the film.", "interface_dipole_eV": "How far joining raises the film's levels against the substrate's, from where a common vacuum level puts them."}, "search": ["the learned potential PET-MAD, with D3's dispersion, relaxed 32 placings, and has a work of separation of 0.61 J/m² for this one", "K₂Se ends, before relaxing and in one cell of its face, in K₂Se, K₂Se at 2.7 Å", "InAs ends, before relaxing and in one cell of its face, in InAs, InAs at 2.2 Å"], "other_endings": [], "bonding": "shortest distance across 2.68 Å (In–Se, the film's atom first); contacts within 1.17 times their covalent radii and 0.7 Å of both atoms' shortest: In–Se 2.4 per nm² at 2.68–2.70 Å, As–K 8.5 per nm² at 3.12–3.74 Å, In–K 2.4 per nm² at 3.62–3.70 Å", "structure": {"cell_A": [[0.0, 7.636, 0.0], [-10.799, 0.0, 0.0], [0.0, 0.0, 53.76]], "symbols": "K K Se K K Se K K Se K K Se K K Se K K Se K K Se K K Se K K Se K K Se K K Se K K Se K K Se K K Se In As In As In As In As In As In As In As In As In As In As In As In As In As In As In As In As In As In As In As In As In As In As In As In As In As In As In As In As In As In As In As In As In As", "substrate_atoms": 42, "positions_from_the_learned_potential_A": [[-2.7, 1.77, 6.98], [-2.7, 5.87, 6.98], [-0.01, 7.63, 7.12], [-0.0, 5.72, 9.7], [-5.4, 1.92, 9.69], [-2.71, 3.82, 9.58], [-2.7, 1.91, 12.34], [-2.7, 5.73, 12.34], [-5.4, 0.0, 12.34], [-5.4, 5.73, 15.04], [-0.0, 1.91, 15.04], [-2.7, 3.82, 15.04], [-2.7, 1.91, 17.74], [-2.7, 5.73, 17.74], [-5.4, 0.0, 17.74], [-5.5, 5.43, 20.18], [-5.26, 1.78, 20.52], [-2.72, 3.83, 20.46], [-2.7, 2.2, 23.7], [-2.59, 6.06, 22.81], [-5.8, 6.96, 22.78], [-8.1, 1.77, 6.98], [-8.1, 5.87, 6.98], [-5.41, 7.63, 7.12], [-5.4, 5.72, 9.7], [-0.0, 1.92, 9.69], [-8.11, 3.82, 9.58], [-8.1, 1.91, 12.34], [-8.1, 5.73, 12.34], [0.0, 0.0, 12.34], [0.0, 5.73, 15.04], [-5.4, 1.91, 15.04], [-8.1, 3.82, 15.04], [-8.1, 1.91, 17.74], [-8.1, 5.73, 17.74], [0.0, 0.0, 17.74], [-10.67, 5.81, 20.57], [-0.13, 2.06, 20.38], [-8.18, 3.77, 20.32], [-8.05, 1.37, 22.34], [-8.24, 5.04, 23.58], [-0.04, 0.49, 23.22], [-2.59, 4.9, 46.06], [-3.66, 7.21, 46.78], [-2.84, 0.72, 44.53], [-0.17, 0.68, 44.43], [-2.83, 4.56, 42.3], [-3.74, 7.08, 42.36], [-2.84, 0.72, 40.22], [-0.16, 0.7, 40.22], [-2.84, 4.54, 38.1], [-3.76, 7.06, 38.1], [-2.84, 0.72, 35.98], [-3.76, 3.24, 35.98], [-2.84, 4.54, 33.86], [-3.76, 7.06, 33.86], [-2.84, 0.72, 31.74], [-0.16, 0.7, 31.74], [-2.81, 4.57, 29.7], [-3.81, 7.04, 29.71], [-2.73, 0.75, 27.74], [-0.1, 0.62, 27.57], [-2.61, 4.9, 26.19], [-3.5, 7.24, 25.56], [-6.19, 7.45, 46.06], [-7.26, 2.12, 46.78], [-6.44, 3.27, 44.53], [-3.77, 3.23, 44.43], [-6.43, 7.1, 42.3], [-7.34, 1.99, 42.36], [-6.44, 3.27, 40.22], [-3.76, 3.24, 40.22], [-6.44, 7.09, 38.1], [-7.36, 1.97, 38.1], [-6.44, 3.27, 35.98], [-7.36, 5.79, 35.98], [-6.44, 7.09, 33.86], [-7.36, 1.97, 33.86], [-6.44, 3.27, 31.74], [-3.76, 3.24, 31.74], [-6.51, 7.07, 29.56], [-7.35, 1.99, 29.62], [-6.57, 3.33, 27.47], [-3.86, 3.18, 27.64], [-6.11, 7.47, 25.41], [-7.35, 2.19, 25.26], [-9.79, 2.36, 46.06], [-0.06, 4.66, 46.78], [-10.04, 5.81, 44.53], [-7.37, 5.77, 44.43], [-10.03, 2.01, 42.3], [-0.14, 4.54, 42.36], [-10.04, 5.82, 40.22], [-7.36, 5.79, 40.22], [-10.04, 2.0, 38.1], [-0.16, 4.51, 38.1], [-10.04, 5.82, 35.98], [-0.16, 0.7, 35.98], [-10.04, 2.0, 33.86], [-0.16, 4.51, 33.86], [-10.04, 5.82, 31.74], [-7.36, 5.79, 31.74], [-10.01, 1.99, 29.65], [-0.12, 4.51, 29.58], [-10.04, 5.72, 27.35], [-7.35, 5.88, 27.28], [-10.05, 1.87, 25.43], [-0.24, 4.41, 25.17]], "relaxed_positions_A": [[-2.7, 1.77, 6.98], [-2.7, 5.87, 6.98], [-0.01, 7.63, 7.12], [-0.0, 5.72, 9.7], [-5.4, 1.92, 9.69], [-2.71, 3.82, 9.58], [-2.7, 1.91, 12.34], [-2.7, 5.73, 12.34], [-5.4, 0.0, 12.34], [-5.4, 5.73, 15.04], [0.0, 1.91, 15.04], [-2.7, 3.82, 15.04], [-2.7, 1.91, 17.74], [-2.7, 5.73, 17.74], [-5.4, 0.0, 17.74], [-5.5, 5.44, 20.19], [-5.27, 1.78, 20.5], [-2.72, 3.83, 20.47], [-2.73, 2.22, 23.68], [-2.58, 6.08, 22.79], [-5.78, 6.98, 22.81], [-8.1, 1.77, 6.98], [-8.1, 5.87, 6.98], [-5.41, 7.63, 7.12], [-5.4, 5.72, 9.7], [-0.0, 1.92, 9.69], [-8.11, 3.82, 9.58], [-8.1, 1.91, 12.34], [-8.1, 5.73, 12.34], [0.0, 0.0, 12.34], [0.0, 5.73, 15.04], [-5.4, 1.91, 15.04], [-8.1, 3.82, 15.04], [-8.1, 1.91, 17.74], [-8.1, 5.73, 17.74], [0.0, 0.0, 17.74], [-10.67, 5.8, 20.56], [-0.13, 2.04, 20.39], [-8.17, 3.77, 20.33], [-8.05, 1.37, 22.35], [-8.23, 5.04, 23.56], [-0.04, 0.48, 23.26], [-2.59, 4.9, 46.08], [-3.66, 7.2, 46.8], [-2.84, 0.72, 44.55], [-0.17, 0.68, 44.45], [-2.83, 4.56, 42.33], [-3.74, 7.08, 42.38], [-2.84, 0.72, 40.24], [-0.16, 0.69, 40.24], [-2.84, 4.54, 38.12], [-3.76, 7.06, 38.12], [-2.84, 0.72, 36.0], [-3.76, 3.24, 36.0], [-2.84, 4.54, 33.89], [-3.76, 7.06, 33.89], [-2.84, 0.72, 31.77], [-0.16, 0.69, 31.77], [-2.81, 4.56, 29.71], [-3.81, 7.04, 29.72], [-2.72, 0.75, 27.74], [-0.09, 0.62, 27.59], [-2.6, 4.91, 26.21], [-3.5, 7.24, 25.56], [-6.19, 7.45, 46.08], [-7.26, 2.11, 46.8], [-6.44, 3.27, 44.55], [-3.77, 3.23, 44.45], [-6.43, 7.1, 42.33], [-7.34, 1.99, 42.38], [-6.44, 3.27, 40.24], [-3.76, 3.24, 40.24], [-6.44, 7.09, 38.12], [-7.36, 1.97, 38.12], [-6.44, 3.27, 36.0], [-7.36, 5.79, 36.0], [-6.44, 7.09, 33.89], [-7.36, 1.97, 33.89], [-6.44, 3.27, 31.77], [-3.76, 3.24, 31.77], [-6.51, 7.07, 29.57], [-7.34, 1.99, 29.65], [-6.58, 3.33, 27.49], [-3.86, 3.18, 27.65], [-6.11, 7.48, 25.42], [-7.35, 2.19, 25.28], [-9.79, 2.36, 46.08], [-0.06, 4.66, 46.8], [-10.04, 5.81, 44.55], [-7.37, 5.77, 44.45], [-10.03, 2.01, 42.33], [-0.14, 4.54, 42.38], [-10.04, 5.81, 40.24], [-7.36, 5.79, 40.24], [-10.04, 2.0, 38.12], [-0.16, 4.51, 38.12], [-10.04, 5.81, 36.0], [-0.16, 0.69, 36.0], [-10.04, 2.0, 33.89], [-0.16, 4.51, 33.89], [-10.04, 5.81, 31.77], [-7.36, 5.79, 31.77], [-10.0, 1.99, 29.66], [-0.12, 4.51, 29.6], [-10.04, 5.71, 27.36], [-7.35, 5.88, 27.31], [-10.06, 1.87, 25.43], [-0.24, 4.41, 25.19]], "largest_force_eV_per_A": 0.024}, "notes_on_the_results": {"warnings": ["r²SCAN all but closes InAs's gap, so its edges are less sure."]}, "run_times": ["structure search with the learned potential PET-MAD and D3 (108 atoms): 121 s on 16 vCPUs (AMD EPYC).", "r²SCAN+rVV10 potentials and edges of a bulk crystal in our DFT code, 2 runs (2 to 3 atoms): 4 to 5 s each on 16 vCPUs (AMD EPYC).", "HSE06 band edges of a bulk crystal in our DFT code, 2 runs (2 to 3 atoms): 6 to 11 s each on 16 vCPUs (AMD EPYC).", "r²SCAN+rVV10 relaxation of a slab in our DFT code, 3 runs (42 to 108 atoms): 17 to 233 s each on 16 vCPUs (AMD EPYC, Intel Xeon).", "r²SCAN+rVV10 single point of a slab in our DFT code, 3 runs (42 to 108 atoms): 31 to 146 s each on 16 vCPUs (AMD EPYC, Intel Xeon)."]}